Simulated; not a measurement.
{"material": "Fm-3m YN(100) on Pm-3m LaAlO₃(100)", "family": "junctions of semiconductors and insulators", "design": {"substrate": "LaAlO3 Pm-3m", "film": "YN", "fit": 1}, "method": "One abrupt interface between two stoichiometric slabs in vacuum, at 0 K, with the film strained to the substrate. Indices are on the axes of each space group's standard setting. Each crystal was relaxed beforehand in r²SCAN+rVV10 in VASP. The learned potential PET-MAD ranked its faces and endings, and with D3 chose the arrangement, and but for magnetic metals and some other magnets set the film's thinning and inner displacements and each slab's far face, which DFT holds as they are. r²SCAN+rVV10 in our DFT code (PAW, 480 eV, dipole correction) relaxed up to 6 Å on each side of the interface, and the same atoms of each slab alone, for up to three pairs of endings. The values are those of the pair with the highest work of separation less the cost of its two cuts, which is the potential's less what the bare slabs gain in DFT. Band edges are those of the unstrained bulk crystals in HSE06, plus any spin–orbit shift from r²SCAN in VASP, lined up by the atoms' potentials in each slab's middle, and followed to the interface along any field there.", "check_against_measurements": {"summary": "The valence offsets were compared with published measurements on 103 pairs, whatever face was measured, and the conduction offsets on 40, many of them derived from measured gaps. They were 0.91 and 0.93 eV off (root mean square). Half of the valence offsets were within 0.38 eV, but 19 missed by over 1 eV, and the worst by 3.9 eV. Sorted afterwards, those with a face that is said to be made neutral by a partly filled plane, or with a warning of a field, did no better than predicting no change, and those with a gap of over 6 eV were about 1.2 eV off. The work and the dipole are unchecked. About a fifth of the library was added after this comparison: most of its magnets, ordered alloys and semimetals, every crystal of over 24 atoms, and those with Pr, Nd or a noble gas.", "properties": {"valence offset": {"bar": "missed, with a mean error in a change of 0.92 eV, against a bar of 0.35 and 1.76 for predicting no change", "least_change_taken_as_resolved": "0.95 eV"}, "conduction offset": {"bar": "missed, with a mean error in a change of 0.70 eV, against a bar of 0.35 and 1.42 for predicting no change", "least_change_taken_as_resolved": "0.95 eV"}}}, "known_limit": "Our DFT code often warns that a k-mesh, which is shifted off Γ, lacks the crystal's symmetry. For 107 bulk crystals with that warning, the HSE06 gaps were within 0.1 eV of VASP's. Its effect on the slabs is untested.", "warnings": ["Nothing tests how far the two crystals would react in time, or whether this interface could be grown. Other faces, endings or oxygen contents can give very different values."], "caution": "Some of these results are doubtful; see the notes after them.", "substrate": {"formula": "LaAlO3", "space_group": "Pm-3m", "lattice_lengths_A": [3.775, 3.775, 3.775], "face": "(100)", "cells_in_the_ending": 4, "outer_planes_before_relaxing": "Al₄O₇, La₄O₄ at 1.9 Å", "on_the_relaxed_bare_face": "each element's outermost atom lies at a depth of 0.0 Å for O, 0.1 Å for Al and 1.9 Å for La", "hse06_gap_eV": 4.87, "r2scan_rvv10_gap_without_spin_orbit_coupling_eV": 4.0, "spin_orbit_coupling_included": true, "bare_ionisation_energy_eV": 7.07, "bare_electron_affinity_eV": 2.2}, "film": {"formula": "YN", "space_group": "Fm-3m", "lattice_lengths_A": [4.887, 4.887, 4.887], "face": "(100)", "cells_in_the_ending": 1, "outer_planes_before_relaxing": "YN, YN at 2.4 Å", "on_the_relaxed_bare_face": "each element's outermost atom lies at a depth of 0.0 Å for Y and 0.1 Å for N", "note": "The lattice lengths are the unstrained crystal's, and the bare levels the strained film's.", "hse06_gap_eV": 1.06, "r2scan_rvv10_gap_without_spin_orbit_coupling_eV": 0.55, "spin_orbit_coupling_included": true, "bare_ionisation_energy_eV": 3.63, "bare_electron_affinity_eV": 2.57}, "fit": "5 cells of YN(100) on 4 of LaAlO₃(100), with [031] along [010], in 57.0 Å² and 200 atoms; the film is strained by −2.3% and −2.3% in the plane and +1.1% along its normal", "values": {"valence_offset_eV": 3.02, "conduction_offset_eV": -0.78, "work_of_separation_J_per_m2": 1.33, "shortest_distance_across_A": 1.98, "interface_dipole_eV": -0.41, "alignment": "straddling (type I), with the lower conduction edge in YN and the higher valence edge in YN"}, "standard_errors": {}, "definitions": {"valence_offset_eV": "The film's valence edge less the substrate's.", "conduction_offset_eV": "The film's conduction edge less the substrate's.", "work_of_separation_J_per_m2": "The energy to part the interface into two relaxed slabs, with the film still strained.", "shortest_distance_across_A": "The shortest distance between an atom of the substrate and one of the film.", "interface_dipole_eV": "How far joining raises the film's levels against the substrate's, from where a common vacuum level puts them."}, "search": ["the learned potential PET-MAD, with D3's dispersion, relaxed 30 placings of 3 pairs of endings, and has a work of separation of 1.56 J/m² for this one", "LaAlO₃(100) is made neutral by a partly filled outer plane, and ends, before relaxing and in 4 cells of its face, in Al₄O₇, La₄O₄ at 1.9 Å", "YN ends, before relaxing and in one cell of its face, in YN, YN at 2.4 Å"], "other_endings": ["in the same DFT with LaAlO₃ ending in O, La₄O₄ at 1.9 Å, which ranks 0.47 J/m² behind: valence offset +2.53 eV, conduction offset −1.28 eV, dipole −0.05 eV and work of separation 0.85 J/m², with a bare ionisation energy of 6.21 eV for LaAlO₃ and Y–O nearest across (its joined cell's furthest atom, of O, moved 0.73 Å)", "in the same DFT with LaAlO₃ ending in La₂O₂, Al₄O₈ at 1.9 Å, which ranks 0.55 J/m² behind: valence offset +2.02 eV, conduction offset −1.78 eV, dipole +0.69 eV and work of separation 0.96 J/m², with a bare ionisation energy of 4.96 eV for LaAlO₃ and Y–O nearest across (its joined cell's furthest atom, of Y, moved 0.42 Å)"], "bonding": "shortest distance across 1.98 Å (N–Al, the film's atom first); contacts within 1.17 times their covalent radii and 0.7 Å of both atoms' shortest: N–Al 3.5 per nm² at 1.98 Å, Y–O 12.3 per nm² at 2.37–2.97 Å, Y–Al 3.5 per nm² at 3.04 Å", "structure": {"cell_A": [[7.55, 0.0, 0.0], [0.0, 7.55, 0.0], [0.0, 0.0, 57.6]], "symbols": "O La O La O La O La O Al O O Al O O Al O O Al O O La O La O La O La O Al O O Al O O Al O O Al O O La O La O La O La O Al O O Al O O Al O O Al O O La O La O La O La O Al O O Al O O Al O O Al O O La O La O La O La O Al O O Al O Al O O Al O O Y N Y N Y N Y N Y N Y N Y N Y N Y N Y N Y N Y N Y N Y N Y N Y N Y N Y N Y N Y N Y N Y N Y N Y N Y N Y N Y N Y N Y N Y N Y N Y N Y N Y N Y N Y N Y N Y N Y N Y N Y N Y N Y N Y N Y N Y N Y N Y N Y N Y N", "substrate_atoms": 100, "positions_from_the_learned_potential_A": [[5.66, 3.78, 7.25], [7.52, 7.55, 8.83], [5.66, 6.03, 8.71], [7.4, 3.78, 8.54], [5.66, 1.52, 8.71], [3.81, 7.55, 8.83], [1.88, 5.67, 8.56], [3.93, 3.77, 8.55], [1.89, 1.88, 8.56], [5.66, 5.68, 10.57], [7.55, 5.67, 10.54], [5.66, 7.55, 10.83], [5.66, 1.86, 10.57], [7.55, 1.87, 10.54], [5.66, 3.77, 10.34], [1.89, 5.62, 10.49], [3.77, 5.67, 10.54], [1.89, 0.0, 10.52], [1.89, 1.93, 10.49], [3.77, 1.87, 10.54], [1.89, 3.77, 10.62], [0.03, 0.0, 12.46], [5.66, 5.54, 12.44], [0.01, 3.78, 12.43], [5.66, 2.01, 12.44], [3.74, 0.0, 12.46], [1.89, 5.69, 12.44], [3.76, 3.78, 12.43], [1.89, 1.85, 12.44], [5.66, 5.66, 14.33], [0.0, 5.66, 14.33], [5.66, 0.0, 14.33], [5.66, 1.89, 14.33], [0.0, 1.89, 14.33], [5.66, 3.77, 14.33], [1.89, 5.66, 14.33], [3.77, 5.66, 14.33], [1.89, 0.0, 14.33], [1.89, 1.89, 14.33], [3.77, 1.89, 14.33], [1.89, 3.77, 14.33], [0.0, 0.0, 16.21], [5.66, 5.66, 16.21], [0.0, 3.77, 16.21], [5.66, 1.89, 16.21], [3.77, 0.0, 16.21], [1.89, 5.66, 16.21], [3.77, 3.77, 16.21], [1.89, 1.89, 16.21], [5.66, 5.66, 18.1], [0.0, 5.66, 18.1], [5.66, 0.0, 18.1], [5.66, 1.89, 18.1], [0.0, 1.89, 18.1], [5.66, 3.77, 18.1], [1.89, 5.66, 18.1], [3.77, 5.66, 18.1], [1.89, 0.0, 18.1], [1.89, 1.89, 18.1], [3.77, 1.89, 18.1], [1.89, 3.77, 18.1], [0.0, 0.0, 19.99], [5.66, 5.66, 19.99], [0.0, 3.77, 19.99], [5.66, 1.89, 19.99], [3.77, 0.0, 19.99], [1.89, 5.66, 19.99], [3.77, 3.77, 19.99], [1.89, 1.89, 19.99], [5.67, 5.63, 21.86], [0.02, 5.68, 21.9], [5.67, 0.0, 22.0], [5.66, 1.92, 21.86], [0.04, 1.87, 21.92], [5.66, 3.77, 21.71], [1.87, 5.66, 21.85], [3.74, 5.68, 21.92], [1.89, 7.55, 21.89], [1.91, 1.89, 21.85], [3.76, 1.86, 21.89], [1.89, 3.77, 21.95], [0.15, 0.03, 23.75], [5.64, 5.39, 23.69], [0.11, 3.74, 23.79], [5.68, 2.16, 23.69], [3.64, 7.53, 23.74], [1.83, 5.74, 23.88], [3.67, 3.82, 23.8], [1.95, 1.81, 23.88], [5.61, 5.82, 25.38], [7.27, 5.49, 25.73], [5.67, 0.0, 25.28], [5.72, 1.73, 25.38], [7.32, 2.25, 25.76], [1.52, 5.58, 25.98], [4.02, 5.29, 25.77], [1.88, 7.55, 25.86], [2.26, 1.96, 25.98], [4.05, 2.05, 25.74], [1.89, 3.77, 25.67], [2.64, 2.26, 50.35], [1.88, 7.54, 50.3], [3.4, 4.53, 47.93], [2.64, 2.26, 47.94], [2.64, 2.26, 45.45], [0.38, 3.02, 45.45], [1.89, 7.55, 42.98], [2.64, 2.26, 42.98], [2.64, 2.26, 40.51], [4.91, 1.51, 40.51], [3.4, 4.53, 38.04], [2.64, 2.26, 38.04], [2.64, 2.26, 35.57], [0.38, 3.02, 35.57], [3.4, 4.53, 33.1], [2.64, 2.26, 33.1], [2.61, 2.29, 30.6], [4.86, 1.52, 30.62], [3.51, 4.53, 27.92], [2.49, 2.2, 27.98], [4.15, 6.79, 50.35], [3.39, 4.52, 50.3], [4.91, 1.51, 47.93], [4.15, 6.79, 47.94], [4.15, 6.79, 45.45], [1.89, 7.55, 45.45], [3.4, 4.53, 42.98], [4.15, 6.79, 42.98], [4.15, 6.79, 40.51], [6.42, 6.04, 40.51], [4.91, 1.51, 38.04], [4.15, 6.79, 38.04], [4.15, 6.79, 35.57], [1.89, 7.55, 35.57], [4.91, 1.51, 33.1], [4.15, 6.79, 33.1], [4.14, 6.76, 30.64], [6.46, 6.03, 30.62], [4.87, 1.45, 28.27], [4.21, 6.79, 28.37], [7.17, 0.75, 50.35], [6.41, 6.03, 50.3], [0.38, 3.02, 47.93], [7.17, 0.75, 47.94], [7.17, 0.75, 45.45], [4.91, 1.51, 45.45], [6.42, 6.04, 42.98], [7.17, 0.75, 42.98], [7.17, 0.75, 40.51], [1.89, 7.55, 40.51], [0.38, 3.02, 38.04], [7.17, 0.75, 38.04], [7.17, 0.75, 35.57], [4.91, 1.51, 35.57], [0.38, 3.02, 33.1], [7.17, 0.75, 33.1], [7.18, 0.78, 30.64], [1.88, 7.55, 30.64], [0.26, 3.01, 27.92], [7.1, 0.75, 28.37], [1.13, 5.28, 50.35], [0.37, 3.01, 50.3], [1.89, 7.55, 47.93], [1.13, 5.28, 47.94], [1.13, 5.28, 45.45], [6.42, 6.04, 45.45], [0.38, 3.02, 42.98], [1.13, 5.28, 42.98], [1.13, 5.28, 40.51], [3.4, 4.53, 40.51], [1.89, 7.55, 38.04], [1.13, 5.28, 38.04], [1.13, 5.28, 35.57], [6.42, 6.04, 35.57], [1.89, 7.55, 33.1], [1.13, 5.28, 33.1], [1.16, 5.25, 30.6], [3.38, 4.5, 30.64], [1.89, 7.54, 28.23], [1.27, 5.34, 27.98], [5.66, 3.77, 50.35], [4.9, 1.5, 50.3], [6.42, 6.04, 47.93], [5.66, 3.77, 47.94], [5.66, 3.77, 45.45], [3.4, 4.53, 45.45], [4.91, 1.51, 42.98], [5.66, 3.77, 42.98], [5.66, 3.77, 40.51], [0.38, 3.02, 40.51], [6.42, 6.04, 38.04], [5.66, 3.77, 38.04], [5.66, 3.77, 35.57], [3.4, 4.53, 35.57], [6.42, 6.04, 33.1], [5.66, 3.77, 33.1], [5.66, 3.77, 30.6], [0.39, 3.05, 30.64], [6.44, 6.09, 28.27], [5.66, 3.77, 28.29]], "relaxed_positions_A": [[5.66, 3.78, 7.25], [7.52, 7.55, 8.83], [5.66, 6.03, 8.71], [7.4, 3.78, 8.54], [5.66, 1.52, 8.71], [3.81, 7.55, 8.83], [1.88, 5.67, 8.56], [3.93, 3.77, 8.55], [1.89, 1.88, 8.56], [5.66, 5.68, 10.57], [7.55, 5.67, 10.54], [5.66, 7.55, 10.83], [5.66, 1.86, 10.57], [7.55, 1.87, 10.54], [5.66, 3.77, 10.34], [1.89, 5.62, 10.49], [3.77, 5.67, 10.54], [1.89, 0.0, 10.52], [1.89, 1.93, 10.49], [3.77, 1.87, 10.54], [1.89, 3.77, 10.62], [0.03, 0.0, 12.46], [5.66, 5.54, 12.44], [0.01, 3.78, 12.43], [5.66, 2.01, 12.44], [3.74, 0.0, 12.46], [1.89, 5.69, 12.44], [3.76, 3.78, 12.43], [1.89, 1.85, 12.44], [5.66, 5.66, 14.33], [0.0, 5.66, 14.33], [5.66, 0.0, 14.33], [5.66, 1.89, 14.33], [0.0, 1.89, 14.33], [5.66, 3.77, 14.33], [1.89, 5.66, 14.33], [3.77, 5.66, 14.33], [1.89, 0.0, 14.33], [1.89, 1.89, 14.33], [3.77, 1.89, 14.33], [1.89, 3.77, 14.33], [0.0, 0.0, 16.21], [5.66, 5.66, 16.21], [0.0, 3.77, 16.21], [5.66, 1.89, 16.21], [3.77, 0.0, 16.21], [1.89, 5.66, 16.21], [3.77, 3.77, 16.21], [1.89, 1.89, 16.21], [5.66, 5.66, 18.1], [0.0, 5.66, 18.1], [5.66, 0.0, 18.1], [5.66, 1.89, 18.1], [0.0, 1.89, 18.1], [5.66, 3.77, 18.1], [1.89, 5.66, 18.1], [3.77, 5.66, 18.1], [1.89, 0.0, 18.1], [1.89, 1.89, 18.1], [3.77, 1.89, 18.1], [1.89, 3.77, 18.1], [0.0, 0.0, 19.99], [5.66, 5.66, 19.99], [0.0, 3.77, 19.99], [5.66, 1.89, 19.99], [3.77, 0.0, 19.99], [1.89, 5.66, 19.99], [3.77, 3.77, 19.99], [1.89, 1.89, 19.99], [5.66, 5.63, 21.87], [0.01, 5.69, 21.88], [5.66, 0.0, 22.0], [5.66, 1.92, 21.87], [0.03, 1.87, 21.9], [5.66, 3.77, 21.69], [1.87, 5.67, 21.87], [3.75, 5.68, 21.9], [1.89, 7.55, 21.86], [1.9, 1.88, 21.87], [3.77, 1.86, 21.88], [1.89, 3.77, 21.94], [0.15, 0.02, 23.79], [5.63, 5.38, 23.7], [0.1, 3.74, 23.81], [5.69, 2.17, 23.71], [3.64, 7.53, 23.78], [1.84, 5.75, 23.85], [3.67, 3.81, 23.81], [1.94, 1.8, 23.85], [5.61, 5.82, 25.4], [7.28, 5.5, 25.7], [5.66, -0.0, 25.27], [5.72, 1.73, 25.4], [7.31, 2.26, 25.77], [1.51, 5.56, 26.02], [4.02, 5.28, 25.78], [1.89, 7.55, 25.85], [2.26, 1.98, 26.02], [4.04, 2.05, 25.71], [1.89, 3.77, 25.63], [2.64, 2.26, 50.38], [1.88, 7.54, 50.33], [3.4, 4.52, 47.96], [2.64, 2.26, 47.98], [2.64, 2.26, 45.49], [0.38, 3.02, 45.49], [1.88, 7.55, 43.02], [2.64, 2.26, 43.02], [2.64, 2.26, 40.54], [4.9, 1.51, 40.54], [3.4, 4.53, 38.07], [2.64, 2.26, 38.07], [2.64, 2.26, 35.6], [0.38, 3.02, 35.6], [3.4, 4.53, 33.13], [2.64, 2.26, 33.13], [2.61, 2.29, 30.65], [4.86, 1.52, 30.64], [3.52, 4.54, 27.98], [2.49, 2.2, 27.98], [4.15, 6.79, 50.38], [3.39, 4.52, 50.33], [4.91, 1.5, 47.96], [4.15, 6.79, 47.98], [4.15, 6.79, 45.49], [1.88, 7.55, 45.49], [3.4, 4.53, 43.02], [4.15, 6.79, 43.02], [4.15, 6.79, 40.54], [6.41, 6.04, 40.54], [4.9, 1.51, 38.07], [4.15, 6.79, 38.07], [4.15, 6.79, 35.6], [1.88, 7.55, 35.6], [4.9, 1.51, 33.13], [4.15, 6.79, 33.13], [4.14, 6.77, 30.68], [6.46, 6.02, 30.64], [4.87, 1.45, 28.31], [4.22, 6.79, 28.39], [7.17, 0.75, 50.38], [6.41, 6.03, 50.33], [0.38, 3.01, 47.96], [7.17, 0.75, 47.98], [7.17, 0.75, 45.49], [4.9, 1.51, 45.49], [6.41, 6.04, 43.02], [7.17, 0.75, 43.02], [7.17, 0.75, 40.54], [1.88, 7.55, 40.54], [0.38, 3.02, 38.07], [7.17, 0.75, 38.07], [7.17, 0.75, 35.6], [4.9, 1.51, 35.6], [0.38, 3.02, 33.13], [7.17, 0.75, 33.13], [7.18, 0.78, 30.68], [1.88, 7.55, 30.66], [0.25, 3.01, 27.98], [7.1, 0.75, 28.39], [1.13, 5.28, 50.38], [0.37, 3.01, 50.33], [1.89, 7.54, 47.96], [1.13, 5.28, 47.98], [1.13, 5.28, 45.49], [6.41, 6.04, 45.49], [0.38, 3.02, 43.02], [1.13, 5.28, 43.02], [1.13, 5.28, 40.54], [3.4, 4.53, 40.54], [1.88, 7.55, 38.07], [1.13, 5.28, 38.07], [1.13, 5.28, 35.6], [6.41, 6.04, 35.6], [1.88, 7.55, 33.13], [1.13, 5.28, 33.13], [1.16, 5.25, 30.65], [3.38, 4.5, 30.66], [1.89, 7.55, 28.26], [1.27, 5.35, 27.98], [5.66, 3.77, 50.38], [4.9, 1.5, 50.33], [6.42, 6.03, 47.96], [5.66, 3.77, 47.98], [5.66, 3.77, 45.49], [3.4, 4.53, 45.49], [4.9, 1.51, 43.02], [5.66, 3.77, 43.02], [5.66, 3.77, 40.54], [0.38, 3.02, 40.54], [6.41, 6.04, 38.07], [5.66, 3.77, 38.07], [5.66, 3.77, 35.6], [3.4, 4.53, 35.6], [6.41, 6.04, 33.13], [5.66, 3.77, 33.13], [5.66, 3.77, 30.64], [0.39, 3.04, 30.66], [6.45, 6.09, 28.31], [5.66, 3.77, 28.31]], "largest_force_eV_per_A": 0.059}, "notes_on_the_results": {"warnings": ["LaAlO₃'s bare levels, and so the dipole, are those of its partly filled plane, and may be far from a real surface's. So may the line-up, where the crystals hardly bond.", "The crystals have begun to react or mix, and the values include that. These atoms have lost at least half of their shortest bonds to their own crystal, and are bonded to the other: 2 O of LaAlO₃ (from Al to Y)."]}, "run_times": ["structure search with the learned potential PET-MAD and D3 (200 atoms): 728 s on 16 vCPUs (Intel Xeon).", "r²SCAN+rVV10 potentials and edges of a bulk crystal in our DFT code, 2 runs (2 to 5 atoms): 4 s each on 16 vCPUs (AMD EPYC).", "HSE06 band edges of a bulk crystal in our DFT code, 2 runs (2 to 5 atoms): 5 s each on 16 vCPUs (AMD EPYC).", "r²SCAN+rVV10 relaxation of a slab in our DFT code, 7 runs (100 to 200 atoms): 29 to 549 s each on 16 vCPUs (AMD EPYC, Intel Xeon).", "r²SCAN+rVV10 single point of a slab in our DFT code, 7 runs (100 to 200 atoms): 59 to 605 s each on 16 vCPUs (AMD EPYC, Intel Xeon)."]}